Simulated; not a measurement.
{"material": "I4₁/amd Sn(110) on Fm-3m CrN(100)", "family": "metals on semiconductors and insulators", "design": {"substrate": "CrN", "film": "Sn", "fit": 1}, "method": "One abrupt interface between two stoichiometric slabs in vacuum, at 0 K, with the film strained to the substrate. Indices are on the axes of each space group's standard setting. Each crystal was relaxed beforehand in r²SCAN+rVV10 in VASP. The learned potential PET-MAD ranked its faces and endings, and with D3 chose the arrangement, and but for magnetic metals and some other magnets set the film's thinning and inner displacements and each slab's far face, which DFT holds as they are. r²SCAN+rVV10 in our DFT code (PAW, 480 eV, dipole correction) relaxed up to 6 Å on each side of the interface, and the same atoms of each slab alone, for up to three pairs of endings. The values are those of the pair with the highest work of separation less the cost of its two cuts, which is the potential's less what the bare slabs gain in DFT. Band edges are those of the unstrained bulk crystals in HSE06, plus any spin–orbit shift from r²SCAN in VASP, lined up by the atoms' potentials in each slab's middle, and followed to the interface along any field there.", "check_against_measurements": {"summary": "The barriers were compared with published measurements on 249 pairs, whatever face was measured and with a pair's two barriers related by its measured gap, and were 0.45 eV off for electrons and 0.53 for holes (root mean square), with the largest misses on wide gaps. Their differences between two substrates under one metal beat predicting none, though for electrons only narrowly without the gaps of over 5 eV, but those between two metals on one substrate didn't: they were 0.44 eV off against 0.38, though 70% of those measured at 0.2 eV or more had the right sign. The works were compared with those of 62 pairs, mostly from liquid drops on ceramics or glass and then raised by 28% (the median by which the solid metals' calculated surface energies exceed their liquids' measured surface tensions), and were 0.76 J/m² too high on average, most of all on nitrides, SiC and diamond, and their differences were worse than predicting none (1.04 against 0.54 J/m²). The dipole is unchecked. Where two metals' barriers were calculated to differ by 0.65 eV or more, the measured difference was typically a third of that, so a ranking of metals is the calculation's, and may not hold in real contacts. The 25 electron barriers that were calculated at 0.6 eV or less, with 1.5 eV or more for holes, were 0.5 eV too low on average. About a fifth of the library was added after this comparison: most of its magnets, ordered alloys and semimetals, every crystal of over 24 atoms, and those with Pr, Nd or a noble gas. Eleven electron barriers with those metals, seven of them Cr's, were then 0.77 eV off, or 0.43 without Cr on BN, which was 2.2 eV too low. Three more were stopped unfinished.", "properties": {"electron barrier": {"bar": "missed, with an error in a change of substrate of 0.63 eV, against a bar of 0.40 and 1.31 for predicting no change", "least_change_taken_as_resolved": "0.65 eV"}, "hole barrier": {"bar": "missed, with an error in a change of substrate of 0.80 eV, against a bar of 0.40 and 1.71 for predicting no change", "least_change_taken_as_resolved": "0.8 eV"}}, "failed": {"a barrier's change between two metals on one substrate": "an error of 0.44 eV, against a bar of 0.40 and 0.38 for predicting no change", "work of separation": "an error in a change of 1.04 J/m², against a bar of 0.45 and 0.54 for predicting no change"}}, "known_limit": "Against measurements of liquid metals on crystals with a gap, this method's works of separation did worse than predicting no change. They are those of ideal, clean faces, and can be many times the measured ones, above all on diamond, SiC and nitrides. Our DFT code often warns that a k-mesh, which is shifted off Γ, lacks the crystal's symmetry. For 107 bulk crystals with that warning, the HSE06 gaps were within 0.1 eV of VASP's. Its effect on the slabs is untested.", "warnings": ["Real CrN has another antiferromagnetic order than this one.", "HSE06 can miss a magnet's gap by over 1 eV. It makes those of iron(III)'s and chromium(III)'s oxides too wide, and those of manganese(II)'s compounds too narrow.", "Nothing tests how far the two crystals would react in time, or whether this interface could be grown. Other faces, endings or oxygen contents can give very different values."], "caution": "Some of these results are doubtful; see the notes after them.", "substrate": {"formula": "CrN", "space_group": "Fm-3m", "lattice_lengths_A": [4.15, 4.15, 4.15], "face": "(100)", "cells_in_the_ending": 1, "outer_planes_before_relaxing": "Cr₂N₂, Cr₂N₂ at 2.1 Å", "on_the_relaxed_bare_face": "each element's outermost atom lies at a depth of 0.0 Å for N and 0.1 Å for Cr", "space_group_note": "The group is that without the spins. The cell was relaxed in a magnetic order of lower symmetry.", "hse06_gap_eV": 1.62, "r2scan_rvv10_gap_without_spin_orbit_coupling_eV": 0.29, "spin_orbit_coupling_included": false, "bare_ionisation_energy_eV": 4.91, "bare_electron_affinity_eV": 3.3}, "film": {"formula": "Sn", "space_group": "I4_1/amd", "lattice_lengths_A": [5.836, 5.836, 3.185], "face": "(110)", "cells_in_the_ending": 1, "outer_planes_before_relaxing": "Sn, Sn at 2.1 Å", "note": "The lattice lengths are the unstrained crystal's, and the bare levels the strained film's.", "bare_work_function_eV": 4.52}, "fit": "5 cells of Sn(110) on 4 of CrN(100), with [1-1-3] along [01-3], in 68.8 Å² and 206 atoms; the film is strained by +4.4% and +0.3% in the plane and −1.7% along its normal", "values": {"electron_barrier_eV": 0.71, "hole_barrier_eV": 0.9, "work_of_separation_J_per_m2": 0.93, "shortest_distance_across_A": 2.79, "interface_dipole_eV": 0.51}, "standard_errors": {"electron_barrier_eV": 0.2, "hole_barrier_eV": 0.2, "interface_dipole_eV": 0.2}, "definitions": {"electron_barrier_eV": "The substrate's conduction edge less the Fermi level.", "hole_barrier_eV": "The Fermi level less the substrate's valence edge.", "work_of_separation_J_per_m2": "The energy to part the interface into two relaxed slabs, with the film still strained.", "shortest_distance_across_A": "The shortest distance between an atom of the substrate and one of the film.", "interface_dipole_eV": "How far joining raises the film's levels against the substrate's, from where a common vacuum level puts them.", "standard_errors": "Rough allowances for tied endings, a field in a slab, charge in r²SCAN's bands or a semimetal's gap on the k-mesh. They aren't statistical, and leave out the method's own error."}, "search": ["the learned potential PET-MAD, with D3's dispersion, relaxed 32 placings, and has a work of separation of 0.49 J/m² for this one", "CrN ends, before relaxing and in one cell of its face, in Cr₂N₂, Cr₂N₂ at 2.1 Å", "Sn ends, before relaxing and in one cell of its face, in Sn, Sn at 2.1 Å", "the potential has no spin, and was given Al in place of Cr", "in the search, magnetic CrN kept its bulk's structure throughout"], "other_endings": [], "bonding": "shortest distance across 2.79 Å (Sn–Cr, the film's atom first); contacts within 1.17 times their covalent radii and 0.7 Å of both atoms' shortest: Sn–Cr 7.3 per nm² at 2.79–2.97 Å", "magnetism": ["bulk CrN is antiferromagnetic, with 2.8 µB on Cr, which came lowest from 3 collinear starts in VASP's r²SCAN before it was relaxed, by 23 meV for each magnetic atom; longer and non-collinear orders weren't tried, and the real crystal's may differ", "in our DFT code's spheres, which differ from VASP's, its magnetic atoms nearest the interface have 2.3 to 2.4 µB on Cr, against 2.3 µB on Cr at the bare face; inside the slab they have 2.3 to 2.4 µB on Cr", "CrN's cells are counted as magnetic ones, and its slab's moments needn't cancel", "with spins started as in the bulk, the joined cell has 0.0 µB, and its parts 0.0"], "moments_of_the_structures_atoms_bohr_magnetons": [2.42, -0.0, -2.42, 0.0, 2.35, 0.04, -2.35, -0.04, 2.37, -0.0, -2.37, 0.0, 2.36, -0.0, -2.36, 0.0, 2.36, 0.0, -2.36, -0.0, 2.36, 0.0, -2.36, -0.0, 2.36, 0.0, -2.36, -0.0, 2.34, 0.0, -2.34, -0.0, 2.35, 0.01, -2.35, -0.01, 2.26, -0.0, -2.28, 0.02, 2.36, 0.02, -2.36, -0.01, 2.42, -0.0, -2.42, 0.0, 2.35, 0.04, -2.35, -0.04, 2.37, -0.0, -2.37, 0.0, 2.36, -0.0, -2.36, 0.0, 2.36, 0.0, -2.36, -0.0, 2.36, 0.0, -2.36, -0.0, 2.36, 0.0, -2.36, -0.0, 2.34, 0.0, -2.34, -0.0, 2.35, 0.01, -2.35, -0.0, 2.26, 0.0, -2.27, 0.02, 2.35, 0.01, -2.3, 0.0, 2.42, -0.0, -2.42, 0.0, 2.35, 0.04, -2.35, -0.04, 2.37, -0.0, -2.36, 0.0, 2.36, -0.0, -2.36, 0.0, 2.36, 0.0, -2.36, -0.0, 2.36, 0.0, -2.36, -0.0, 2.36, 0.0, -2.36, -0.0, 2.34, 0.0, -2.34, -0.0, 2.35, 0.0, -2.35, -0.01, 2.28, -0.02, -2.27, 0.0, 2.27, 0.0, -2.35, -0.02, 2.42, -0.0, -2.42, 0.0, 2.35, 0.04, -2.35, -0.04, 2.37, -0.0, -2.37, 0.0, 2.36, -0.0, -2.36, 0.0, 2.36, 0.0, -2.36, -0.0, 2.36, 0.0, -2.36, -0.0, 2.36, 0.0, -2.36, -0.0, 2.34, 0.0, -2.34, -0.0, 2.35, 0.01, -2.35, -0.01, 2.27, -0.01, -2.26, -0.0, 2.37, 0.0, -2.3, -0.01, 0.0, -0.0, 0.0, -0.0, 0.01, 0.0, -0.0, 0.0, 0.0, 0.0, -0.01, -0.0, 0.0, -0.0, -0.0, 0.0, 0.0, 0.0, 0.0, -0.0, 0.0, -0.0, 0.0, -0.0, -0.0, 0.0, -0.0, 0.0, -0.01, 0.0], "structure": {"cell_A": [[2.985, 5.765, 0.0], [-8.956, 5.765, 0.0], [0.0, 0.0, 48.0]], "symbols": "Cr N Cr N Cr N Cr N Cr N Cr N Cr N Cr N Cr N Cr N Cr N Cr N Cr N Cr N Cr N Cr N Cr N Cr N Cr N Cr N Cr N Cr N Cr N Cr N Cr N Cr N Cr N Cr N Cr N Cr N Cr N Cr N Cr N Cr N Cr N Cr N Cr N Cr N Cr N Cr N Cr N Cr N Cr N Cr N Cr N Cr N Cr N Cr N Cr N Cr N Cr N Cr N Cr N Cr N Cr N Cr N Cr N Cr N Cr N Cr N Cr N Cr N Cr N Cr N Cr N Cr N Cr N Cr N Cr N Cr N Cr N Cr N Cr N Cr N Cr N Cr N Cr N Cr N Cr N Cr N Cr N Cr N Cr N Cr N Cr N Cr N Cr N Cr N Sn Sn Sn Sn Sn Sn Sn Sn Sn Sn Sn Sn Sn Sn Sn Sn Sn Sn Sn Sn Sn Sn Sn Sn Sn Sn Sn Sn Sn Sn", "substrate_atoms": 176, "positions_from_the_learned_potential_A": [[-2.99, 7.6, 7.12], [-4.48, 9.05, 7.12], [-5.97, 4.72, 7.12], [-4.48, 6.16, 7.12], [-4.48, 9.15, 9.19], [-5.97, 4.83, 9.19], [-4.48, 6.27, 9.19], [-2.99, 7.71, 9.19], [-5.97, 4.93, 11.27], [-4.48, 6.37, 11.27], [-2.99, 7.81, 11.27], [-4.48, 9.25, 11.27], [-4.48, 6.48, 13.34], [-2.99, 7.92, 13.34], [-4.48, 9.36, 13.34], [-5.97, 5.03, 13.34], [-2.99, 8.02, 15.41], [-4.48, 9.46, 15.41], [-5.97, 5.14, 15.41], [-4.48, 6.58, 15.41], [-4.48, 9.57, 17.48], [-5.97, 5.24, 17.48], [-4.48, 6.68, 17.48], [-2.99, 8.13, 17.48], [-5.97, 5.35, 19.55], [-4.48, 6.79, 19.55], [-2.99, 8.23, 19.55], [-4.48, 9.67, 19.55], [-4.48, 6.89, 21.63], [-2.99, 8.34, 21.63], [-4.48, 9.78, 21.63], [-5.97, 5.45, 21.63], [-2.99, 8.44, 23.7], [-4.48, 9.88, 23.7], [-5.97, 5.56, 23.7], [-4.48, 7.0, 23.7], [-4.48, 9.99, 25.77], [-5.97, 5.66, 25.77], [-4.48, 7.1, 25.77], [-2.99, 8.54, 25.77], [-5.97, 5.77, 27.84], [-4.48, 7.21, 27.84], [-5.97, 8.65, 27.84], [-4.48, 10.09, 27.84], [-0.0, 7.6, 7.12], [-4.48, 3.28, 7.12], [-2.99, 4.72, 7.12], [-1.49, 6.16, 7.12], [-4.48, 3.38, 9.19], [-2.99, 4.83, 9.19], [-1.49, 6.27, 9.19], [-2.99, 1.94, 9.19], [-2.99, 4.93, 11.27], [-1.49, 6.37, 11.27], [-2.99, 2.05, 11.27], [-4.48, 3.49, 11.27], [-1.49, 6.48, 13.34], [-2.99, 2.15, 13.34], [-4.48, 3.59, 13.34], [-2.99, 5.03, 13.34], [-2.99, 2.26, 15.41], [-4.48, 3.7, 15.41], [-2.99, 5.14, 15.41], [-1.49, 6.58, 15.41], [-4.48, 3.8, 17.48], [-2.99, 5.24, 17.48], [-1.49, 6.68, 17.48], [-2.99, 2.36, 17.48], [-2.99, 5.35, 19.55], [-1.49, 6.79, 19.55], [-2.99, 2.47, 19.55], [-4.48, 3.91, 19.55], [-1.49, 6.89, 21.63], [-2.99, 2.57, 21.63], [-4.48, 4.01, 21.63], [-2.99, 5.45, 21.63], [-2.99, 2.67, 23.7], [-4.48, 4.12, 23.7], [-2.99, 5.56, 23.7], [-1.49, 7.0, 23.7], [-4.48, 4.22, 25.77], [-2.99, 5.66, 25.77], [-1.49, 7.1, 25.77], [-2.99, 2.78, 25.77], [-2.99, 5.77, 27.84], [-1.49, 7.21, 27.84], [-2.99, 8.65, 27.84], [-4.48, 4.32, 27.84], [-5.97, 7.6, 7.12], [1.49, 3.28, 7.12], [-5.97, 10.49, 7.12], [-7.46, 6.16, 7.12], [1.49, 3.38, 9.19], [-5.97, 10.59, 9.19], [-7.46, 6.27, 9.19], [-5.97, 7.71, 9.19], [-5.97, 10.7, 11.27], [-7.46, 6.37, 11.27], [-5.97, 7.81, 11.27], [1.49, 3.49, 11.27], [-7.46, 6.48, 13.34], [-5.97, 7.92, 13.34], [1.49, 3.59, 13.34], [-5.97, 10.8, 13.34], [-5.97, 8.02, 15.41], [1.49, 3.7, 15.41], [-5.97, 10.9, 15.41], [-7.46, 6.58, 15.41], [1.49, 3.8, 17.48], [-5.97, 11.01, 17.48], [-7.46, 6.68, 17.48], [-5.97, 8.13, 17.48], [-5.97, 11.11, 19.55], [-7.46, 6.79, 19.55], [-5.97, 8.23, 19.55], [1.49, 3.91, 19.55], [-7.46, 6.89, 21.63], [-5.97, 8.34, 21.63], [1.49, 4.01, 21.63], [-5.97, 11.22, 21.63], [-5.97, 8.44, 23.7], [1.49, 4.12, 23.7], [-5.97, 11.32, 23.7], [-7.46, 7.0, 23.7], [1.49, 4.22, 25.77], [-5.97, 11.43, 25.77], [-7.46, 7.1, 25.77], [-5.97, 8.54, 25.77], [0.0, 0.0, 27.84], [-7.46, 7.21, 27.84], [0.0, 2.88, 27.84], [1.49, 4.32, 27.84], [-0.0, 1.84, 7.12], [-1.49, 3.28, 7.12], [-0.0, 4.72, 7.12], [1.49, 6.16, 7.12], [-1.49, 3.38, 9.19], [-0.0, 4.83, 9.19], [1.49, 6.27, 9.19], [-0.0, 1.94, 9.19], [-0.0, 4.93, 11.27], [1.49, 6.37, 11.27], [-0.0, 2.05, 11.27], [-1.49, 3.49, 11.27], [1.49, 6.48, 13.34], [-0.0, 2.15, 13.34], [-1.49, 3.59, 13.34], [-0.0, 5.03, 13.34], [-0.0, 2.26, 15.41], [-1.49, 3.7, 15.41], [-0.0, 5.14, 15.41], [1.49, 6.58, 15.41], [-1.49, 3.8, 17.48], [-0.0, 5.24, 17.48], [1.49, 6.68, 17.48], [-0.0, 2.36, 17.48], [-0.0, 5.35, 19.55], [-1.49, 1.02, 19.55], [-0.0, 2.47, 19.55], [-1.49, 3.91, 19.55], [-1.49, 1.13, 21.63], [-0.0, 2.57, 21.63], [-1.49, 4.01, 21.63], [-0.0, 5.45, 21.63], [-0.0, 2.67, 23.7], [-1.49, 4.12, 23.7], [-0.0, 5.56, 23.7], [-1.49, 1.23, 23.7], [-1.49, 4.22, 25.77], [0.0, 5.66, 25.77], [-1.49, 1.34, 25.77], [-0.0, 2.78, 25.77], [0.0, 5.77, 27.84], [-1.49, 1.44, 27.84], [-2.99, 2.88, 27.84], [-1.49, 4.32, 27.84], [-8.82, 5.91, 40.88], [0.13, 2.45, 38.97], [-7.32, 6.49, 36.88], [-1.94, 1.87, 34.89], [0.08, 0.27, 32.7], [-0.67, 2.49, 30.86], [-2.85, 3.6, 40.88], [-2.85, 5.91, 38.97], [-1.35, 4.18, 36.88], [-4.92, 5.33, 34.92], [-2.87, 3.72, 32.75], [-3.65, 5.93, 30.9], [-5.83, 7.06, 40.88], [-5.84, 9.37, 38.97], [-4.34, 7.64, 36.88], [1.04, 3.01, 34.94], [-5.82, 7.17, 32.8], [-6.62, 9.33, 30.91], [0.14, 4.75, 40.88], [0.13, 7.06, 38.97], [1.63, 5.34, 36.88], [-1.94, 6.48, 34.88], [0.16, 4.8, 32.77], [-0.67, 7.03, 30.97], [-2.85, 8.21, 40.88], [-5.84, 4.76, 38.97], [-4.34, 3.03, 36.88], [-4.93, 9.93, 34.87], [-2.89, 8.35, 32.7], [-6.65, 4.84, 30.92]], "relaxed_positions_A": [[-2.99, 7.6, 7.12], [-4.48, 9.05, 7.12], [-5.97, 4.72, 7.12], [-4.48, 6.16, 7.12], [-4.48, 9.15, 9.19], [-5.97, 4.83, 9.19], [-4.48, 6.27, 9.19], [-2.99, 7.71, 9.19], [-5.97, 4.93, 11.27], [-4.48, 6.37, 11.27], [-2.99, 7.81, 11.27], [-4.48, 9.25, 11.27], [-4.48, 6.48, 13.34], [-2.99, 7.92, 13.34], [-4.48, 9.36, 13.34], [-5.97, 5.03, 13.34], [-2.99, 8.02, 15.41], [-4.48, 9.46, 15.41], [-5.97, 5.14, 15.41], [-4.48, 6.58, 15.41], [-4.48, 9.57, 17.48], [-5.97, 5.24, 17.48], [-4.48, 6.68, 17.48], [-2.99, 8.13, 17.48], [-5.97, 5.35, 19.55], [-4.48, 6.79, 19.55], [-2.99, 8.23, 19.55], [-4.48, 9.67, 19.55], [-4.48, 6.89, 21.63], [-2.99, 8.34, 21.63], [-4.48, 9.78, 21.63], [-5.97, 5.45, 21.63], [-2.99, 8.43, 23.69], [-4.48, 9.88, 23.67], [-5.97, 5.55, 23.7], [-4.48, 7.0, 23.68], [-4.48, 9.99, 25.76], [-5.97, 5.67, 25.77], [-4.48, 7.1, 25.79], [-2.98, 8.54, 25.78], [-5.97, 5.75, 27.83], [-4.48, 7.22, 27.8], [-5.97, 8.66, 27.85], [-4.48, 10.1, 27.76], [0.0, 7.6, 7.12], [-4.48, 3.28, 7.12], [-2.99, 4.72, 7.12], [-1.49, 6.16, 7.12], [-4.48, 3.38, 9.19], [-2.99, 4.83, 9.19], [-1.49, 6.27, 9.19], [-2.99, 1.94, 9.19], [-2.99, 4.93, 11.27], [-1.49, 6.37, 11.27], [-2.99, 2.05, 11.27], [-4.48, 3.49, 11.27], [-1.49, 6.48, 13.34], [-2.99, 2.15, 13.34], [-4.48, 3.59, 13.34], [-2.99, 5.03, 13.34], [-2.99, 2.26, 15.41], [-4.48, 3.7, 15.41], [-2.99, 5.14, 15.41], [-1.49, 6.58, 15.41], [-4.48, 3.8, 17.48], [-2.99, 5.24, 17.48], [-1.49, 6.68, 17.48], [-2.99, 2.36, 17.48], [-2.99, 5.35, 19.55], [-1.49, 6.79, 19.55], [-2.99, 2.47, 19.55], [-4.48, 3.91, 19.55], [-1.49, 6.89, 21.63], [-2.99, 2.57, 21.63], [-4.48, 4.01, 21.63], [-2.99, 5.45, 21.63], [-2.98, 2.67, 23.69], [-4.48, 4.12, 23.67], [-2.99, 5.55, 23.7], [-1.49, 7.0, 23.67], [-4.48, 4.23, 25.77], [-2.98, 5.67, 25.76], [-1.49, 7.1, 25.77], [-2.98, 2.78, 25.78], [-2.98, 5.77, 27.84], [-1.5, 7.22, 27.78], [-2.99, 8.66, 27.78], [-4.47, 4.31, 27.77], [-5.97, 7.6, 7.12], [1.49, 3.28, 7.12], [-5.97, 10.49, 7.12], [-7.46, 6.16, 7.12], [1.49, 3.38, 9.19], [-5.97, 10.59, 9.19], [-7.46, 6.27, 9.19], [-5.97, 7.71, 9.19], [-5.97, 10.7, 11.27], [-7.46, 6.37, 11.27], [-5.97, 7.81, 11.27], [1.49, 3.49, 11.27], [-7.46, 6.48, 13.34], [-5.97, 7.92, 13.34], [1.49, 3.59, 13.34], [-5.97, 10.8, 13.34], [-5.97, 8.02, 15.41], [1.49, 3.7, 15.41], [-5.97, 10.9, 15.41], [-7.46, 6.58, 15.41], [1.49, 3.8, 17.48], [-5.97, 11.01, 17.48], [-7.46, 6.68, 17.48], [-5.97, 8.13, 17.48], [-5.97, 11.11, 19.55], [-7.46, 6.79, 19.55], [-5.97, 8.23, 19.55], [1.49, 3.91, 19.55], [-7.46, 6.89, 21.63], [-5.97, 8.34, 21.63], [1.49, 4.01, 21.63], [-5.97, 11.22, 21.63], [-5.97, 8.43, 23.7], [1.49, 4.12, 23.68], [-5.97, 11.32, 23.69], [-7.46, 7.0, 23.67], [1.49, 4.21, 25.78], [-5.97, 11.43, 25.78], [-7.45, 7.11, 25.78], [-5.97, 8.55, 25.77], [-0.0, 0.01, 27.76], [-7.46, 7.2, 27.79], [0.0, 2.88, 27.84], [1.49, 4.34, 27.8], [0.0, 1.84, 7.12], [-1.49, 3.28, 7.12], [0.0, 4.72, 7.12], [1.49, 6.16, 7.12], [-1.49, 3.38, 9.19], [0.0, 4.83, 9.19], [1.49, 6.27, 9.19], [0.0, 1.94, 9.19], [0.0, 4.93, 11.27], [1.49, 6.37, 11.27], [0.0, 2.05, 11.27], [-1.49, 3.49, 11.27], [1.49, 6.48, 13.34], [0.0, 2.15, 13.34], [-1.49, 3.59, 13.34], [0.0, 5.03, 13.34], [0.0, 2.26, 15.41], [-1.49, 3.7, 15.41], [0.0, 5.14, 15.41], [1.49, 6.58, 15.41], [-1.49, 3.8, 17.48], [0.0, 5.24, 17.48], [1.49, 6.68, 17.48], [0.0, 2.36, 17.48], [0.0, 5.35, 19.55], [-1.49, 1.02, 19.55], [0.0, 2.47, 19.55], [-1.49, 3.91, 19.55], [-1.49, 1.13, 21.63], [0.0, 2.57, 21.63], [-1.49, 4.01, 21.63], [0.0, 5.45, 21.63], [0.0, 2.67, 23.7], [-1.49, 4.12, 23.68], [-0.0, 5.55, 23.7], [-1.49, 1.23, 23.67], [-1.48, 4.22, 25.79], [-0.0, 5.66, 25.78], [-1.49, 1.35, 25.76], [0.0, 2.79, 25.76], [0.0, 5.78, 27.83], [-1.48, 1.44, 27.76], [-2.98, 2.89, 27.78], [-1.49, 4.32, 27.8], [-8.25, 6.04, 40.72], [0.7, 2.59, 38.81], [-6.76, 6.63, 36.71], [-1.31, 2.02, 34.78], [0.81, 0.18, 32.32], [0.05, 2.47, 30.59], [-2.28, 3.74, 40.72], [-2.29, 6.05, 38.81], [-0.79, 4.32, 36.71], [-4.28, 5.48, 34.81], [-2.17, 3.57, 32.35], [-2.94, 5.85, 30.63], [-5.27, 7.2, 40.72], [-5.27, 9.51, 38.81], [-3.77, 7.78, 36.71], [1.68, 3.16, 34.79], [-5.11, 7.06, 32.45], [-5.9, 9.24, 30.63], [0.7, 4.89, 40.72], [0.7, 7.2, 38.81], [2.2, 5.47, 36.71], [-1.3, 6.62, 34.75], [0.87, 4.77, 32.42], [0.04, 6.93, 30.56], [-2.28, 8.35, 40.72], [-5.27, 4.89, 38.81], [-3.77, 3.17, 36.71], [-4.29, 10.09, 34.76], [-2.16, 8.28, 32.31], [-5.95, 4.81, 30.53]], "largest_force_eV_per_A": 0.029}, "notes_on_the_results": {"warnings": ["The Fermi level has reached r²SCAN's own valence band, whose carriers hold it back, so the barriers are less sure. The edges are read just behind the relaxed atoms.", "In the joined cell, through much of the slab of Sn, some distances between neighbours have changed by about 0.3 Å beyond any strain, so it may no longer have the structure that is named."]}, "run_times": ["structure search with the learned potential PET-MAD and D3 (206 atoms): 136 s on 16 vCPUs (AMD EPYC).", "r²SCAN+rVV10 potentials and edges of a bulk crystal in our DFT code (4 atoms): 5 s on 16 vCPUs (AMD EPYC).", "HSE06 band edges of a bulk crystal in our DFT code (4 atoms): 26 s on 16 vCPUs (Intel Xeon).", "r²SCAN+rVV10 relaxation of a slab in our DFT code, 2 runs (206 atoms): 2,787 to 3,721 s each on 60 vCPUs (Intel Xeon).", "r²SCAN+rVV10 single point of a slab in our DFT code, 2 runs (176 to 206 atoms): 82 to 901 s each on 60 vCPUs (AMD EPYC, Intel Xeon).", "r²SCAN+rVV10 relaxation of a slab in our DFT code, 2 runs (30 to 176 atoms): 69 to 983 s each on 16 vCPUs (Intel Xeon).", "r²SCAN+rVV10 single point of a slab in our DFT code (30 atoms): 29 s on 16 vCPUs (Intel Xeon)."]}